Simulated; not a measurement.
{"series": "Single impacts of an atom at 5 eV on a rearranged form of amorphous Si₃N₄ with F and NH, along the normal, aimed at point 1 of an evenly scattered sequence", "what_changes": "the projectile", "about": "These values are gathered from the members' own records, and the series may have further members that aren't given here. A pair of members is compared in the methods that have both. The methods disagree on it if two put it in opposite orders, each by more than any stated margin, and it's otherwise too close to tell if one is within that margin. Signs are counted likewise. A percentage is null where the mean size is within the margin. Agreement between methods doesn't show that they're right.", "quantities": [{"quantity": "the share of its energy that the projectile takes away, in %", "methods_and_checks": ["Each value is from one trajectory of a neutral atom into a slab at rest, by Born–Oppenheimer dynamics in VASP in the functional that is named. It hasn't been checked against measurements. The periodic cells are small, which can change what leaves and the damage. Such cells were tested against much larger ones with Ar, on a learned potential. Where either cell lost an atom off its top, both lost as many in about 70%. The counts of broken bonds differed by 28% of their mean. Bonds are judged by distance."], "members": [{"member": "H", "note": "In r²SCAN: The H is reflected, and keeps 4.30 eV (86.1% of its energy). Nothing else leaves within 99 fs. No bond is left broken or new. Its own record lists a doubt.", "r²SCAN": 86.1}, {"member": "O", "note": "In r²SCAN: The O stays, and once relaxed lies 0.2 Å above the host's top, bonded to 1 Si and 1 N (1.59 to 1.66 Å). Nothing leaves within 252 fs. Once relaxed, atoms of the slab that have moved by over 1 Å: 1 Si, 1 N and 2 H (the deepest began 1.4 Å beneath the host's top). The furthest move is 1.53 Å. Bonds between its remaining atoms that are broken: 1 Si–N. New ones: 1 Si–N (2.01 Å). Its own record lists a doubt.", "r²SCAN": 0.0}, {"member": "Cl", "note": "In r²SCAN: The Cl is reflected, but lacks 0.11 eV along the normal to get away, and so would fall back and probably bond, which wasn't followed. Nothing else leaves within 453 fs. No bond is left broken or new. Its own record lists a doubt.", "r²SCAN": 0.0}]}, {"quantity": "the projectile's greatest depth beneath the host's highest atom, in Å", "methods_and_checks": ["Each value is from one trajectory of a neutral atom into a slab at rest, by Born–Oppenheimer dynamics in VASP in the functional that is named. It hasn't been checked against measurements."], "members": [{"member": "H", "note": "Its own record lists a doubt.", "r²SCAN": 0.45}, {"member": "O", "note": "Its own record lists a doubt.", "r²SCAN": 0.18}, {"member": "Cl", "note": "Its own record lists a doubt.", "r²SCAN": -0.27}]}, {"quantity": "the greatest kinetic energy of any of the slab's atoms, in eV", "methods_and_checks": ["Each value is from one trajectory of a neutral atom into a slab at rest, by Born–Oppenheimer dynamics in VASP in the functional that is named. It hasn't been checked against measurements."], "members": [{"member": "H", "note": "Its own record lists a doubt.", "r²SCAN": 0.1}, {"member": "O", "note": "Its own record lists a doubt.", "r²SCAN": 1.84}, {"member": "Cl", "note": "Its own record lists a doubt.", "r²SCAN": 1.06}]}, {"quantity": "the potential energy at the step with the greatest force on the projectile, in eV", "methods_and_checks": ["Single points in VASP on structures from one r²SCAN trajectory for each member, counted from the slab at rest and the projectile far away. All the methods share those structures, and what an impact leaves is partly chance, so their agreement doesn't make a jump between members a trend. No such energy has been checked against a measurement."], "members": [{"member": "H", "note": "Its own record lists a doubt.", "r²SCAN": 3.31, "r²SCAN+rVV10": 3.28, "PBEsol": 3.08, "RPBE": 3.46}, {"member": "O", "note": "Its own record lists a doubt.", "r²SCAN": 1.36, "r²SCAN+rVV10": 1.26, "PBEsol": 0.61, "RPBE": 1.78}, {"member": "Cl", "note": "Its own record lists a doubt.", "r²SCAN": 1.18, "r²SCAN+rVV10": 1.05, "PBEsol": 0.79, "RPBE": 1.49}], "agreement": {"margin": 0.2, "all methods": {"on_each_member's_sign": {"agree": 3, "disagree": 0}, "on_each_pair's_order": {"agree": 2, "disagree": 0, "too_close_to_tell": 1}}, "r²SCAN+rVV10 against r²SCAN": {"on_each_member's_sign": {"agree": 3, "disagree": 0}, "on_each_pair's_order": {"agree": 2, "disagree": 0, "too_close_to_tell": 1}, "mean_difference": -0.0867, "mean_absolute_difference_as_percent_of_the_mean_size": 4.4, "mean_absolute_difference_in_changes_between_members_as_percent_of_their_mean_size": 4.7}, "PBEsol against r²SCAN": {"on_each_member's_sign": {"agree": 3, "disagree": 0}, "on_each_pair's_order": {"agree": 2, "disagree": 0, "too_close_to_tell": 1}, "mean_difference": -0.457, "mean_absolute_difference_as_percent_of_the_mean_size": 23.4, "mean_absolute_difference_in_changes_between_members_as_percent_of_their_mean_size": 24.4}, "RPBE against r²SCAN": {"on_each_member's_sign": {"agree": 3, "disagree": 0}, "on_each_pair's_order": {"agree": 2, "disagree": 0, "too_close_to_tell": 1}, "mean_difference": 0.293, "mean_absolute_difference_as_percent_of_the_mean_size": 15.0, "mean_absolute_difference_in_changes_between_members_as_percent_of_their_mean_size": 12.7}}}]}